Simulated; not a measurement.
{"formula": "La3Pt2Ag2Ge4", "space_group": "Immm", "property": "plasma frequency and Fermi velocity", "method": {"name": "r²SCAN", "program": "The DFT code and BoltzTraP2 26.3.1", "known_error": "In our tests on 28 metals, its plasma frequencies missed the measured ones by 13% in the median and were mostly too high, most of all in the magnets Fe and FeSn, at 1.7 and 2.6 times the measured."}, "notes": ["BoltzTraP2 interpolated the bands from 1056 irreducible k-points. The sums over the Fermi surface are at 300 K, without spin–orbit coupling. The plasma frequency is Drude's, unscreened. All electrons are taken to have one mean free path λ, which isn't calculated. Correlations that make electrons heavier are left out."], "structure": {"cell": {"a": 4.318, "b": 4.356, "c": 25.87}, "sites": [["La", "2a", 0, 0, 0], ["La", "4j", 0.5, 0, 0.3554], ["Pt", "4j", 0.5, 0, 0.0935], ["Ag", "4i", 0, 0, 0.2497], ["Ge", "4i", 0, 0, 0.4512], ["Ge", "4j", 0.5, 0, 0.1888]], "relaxed_in": "r²SCAN", "starting_structure": "a guess, made by putting other elements into another crystal's structure, and relaxing or resizing it with learned potentials"}, "values": {"plasma_frequency_eV": 3.63, "rms_fermi_velocity_1e5_m_per_s": 4.39, "resistivity_times_mean_free_path_1e-16_ohm_m2": 17.8, "lowest_plasma_frequency_eV": 2.99, "highest_plasma_frequency_eV": 3.95, "resistivity_times_mean_free_path_along_best_axis_1e-16_ohm_m2": 15.9, "resistivity_times_mean_free_path_along_worst_axis_1e-16_ohm_m2": 21.6}, "ground_state": {"method": "r²SCAN", "program": "dft", "energy_above_hull_meV_per_atom": 15, "magnetic_order": "none"}, "notes_on_the_results": {"notes": ["The plasma frequency is 3.95 eV along c, 3.88 along b and 2.99 along a, with a root mean square of 3.63. On their own k-mesh, these sums have 0.58 states per eV and atom at the Fermi level.", "The resistivity times λ is 15.9 × 10⁻¹⁶ Ω m² along c, 16.9 along b and 21.6 along a, with a harmonic mean of 17.8."]}, "run_times": {"this_property": ["r²SCAN single point with band energies, 7 runs (11 atoms, 200 k-points): from 15 s (bands at 75 k-points) to 48 s (bands at 1,056 k-points) on 16 vCPUs (AMD EPYC), summing to 3.5 min.", "BoltzTraP2, band interpolation and Boltzmann transport, 4 runs (11 atoms, 7 bands): from 4 s (75 irreducible k-points) to 9 s (1,056 irreducible k-points) on 4 vCPUs (AMD EPYC), summing to 22 s.", "Together these used 57 vCPU-minutes."]}}